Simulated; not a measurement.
{"material": "amorphous Al₆₄Si₃₆ oxide", "family": "silicate, aluminate and oxynitride glasses", "design": {"Al": 64, "Mg": 0, "Sr": 0, "La": 0, "Y": 0, "Sc": 0, "Ta": 0, "Ti": 0, "nitrogen": 0}, "nominal_atomic_percent": {"Al": 23.88, "Si": 13.43, "O": 62.69}, "method": "One small cell of this glass, which a learned potential quenched from the melt. r²SCAN in the DFT code relaxed the atoms without spin, in a cell whose volume the potential had set, and HSE06 was run on the result. A gap lies between a cell's highest filled and lowest empty levels at Γ, so tail and defect states count. The formation energy is from the elements' crystals and O₂ and N₂ molecules, with no correction. The quench is many orders of magnitude faster than any real melt's, and the glass has no hydrogen or pores, so a deposited film may be denser or lighter. This composition may crystallise or unmix when it is really melted.", "check_against_measurements": "None of these values has been checked against measurements.", "atoms_in_the_cell": {"Al": 20, "O": 52, "Si": 11}, "shows_crystalline_order": false, "formation_energy_ev_per_atom": -3.036, "r2scan_gap_ev": 4.595, "hse06_gap_ev": 5.721, "relaxation": {"converged": true, "steps": 6, "energy_change_ev": -0.058, "largest_force_left_ev_per_angstrom": 0.015}, "structure_from_the_learned_potential": {"cubic_cell_side_angstrom": 10.208, "positions_angstrom": {"Al": [[2.59, 5.283, 10.015], [2.456, 7.912, 5.168], [6.353, 7.975, 1.681], [5.093, 2.03, 4.004], [4.319, 2.425, 7.247], [2.486, 1.575, 3.489], [1.227, 1.748, 8.12], [1.598, 4.23, 7.262], [5.535, 6.837, 9.137], [5.877, 5.288, 3.285], [0.87, 9.363, 8.704], [9.163, 3.828, 6.685], [4.355, 4.53, 5.779], [7.586, 10.161, 5.383], [6.813, 3.631, 10.166], [7.819, 7.593, 4.207], [2.557, 6.826, 7.764], [3.23, 7.845, 0.449], [5.178, 7.435, 5.731], [0.988, 6.398, 2.352]], "O": [[1.734, 1.252, 2.005], [3.06, 3.768, 0.455], [6.254, 5.137, 9.31], [7.237, 2.609, 8.809], [5.178, 5.763, 4.842], [3.801, 2.797, 2.907], [2.194, 8.293, 9.113], [3.176, 8.967, 1.819], [9.086, 6.705, 4.946], [1.157, 7.261, 6.508], [1.458, 6.567, 4.139], [5.067, 1.218, 8.167], [5.546, 2.869, 0.886], [0.084, 7.805, 1.95], [6.873, 6.721, 2.927], [6.985, 7.782, 8.861], [2.911, 5.136, 6.47], [4.018, 8.123, 4.234], [5.372, 3.93, 7.158], [8.773, 2.771, 2.9], [0.178, 3.036, 7.666], [5.1, 7.624, 0.495], [1.556, 5.394, 8.603], [1.074, 0.774, 9.613], [7.936, 8.469, 0.918], [1.049, 0.231, 7.186], [8.392, 2.961, 5.461], [10.153, 2.688, 0.722], [0.128, 4.892, 2.236], [9.335, 0.133, 5.361], [6.359, 3.597, 3.755], [6.795, 1.256, 4.251], [8.078, 4.297, 0.922], [2.26, 6.444, 1.106], [0.318, 4.827, 6.022], [8.38, 8.994, 3.347], [1.564, 9.332, 4.797], [3.974, 0.549, 3.772], [6.704, 8.439, 5.329], [7.223, 0.117, 9.494], [9.655, 0.137, 1.376], [1.409, 1.645, 4.885], [3.609, 7.746, 6.577], [4.288, 2.709, 5.452], [5.714, 9.268, 2.599], [4.747, 5.075, 2.025], [7.994, 4.924, 7.277], [3.768, 6.366, 9.124], [2.647, 2.712, 7.727], [7.228, 0.599, 6.93], [5.732, 6.431, 7.233], [9.462, 8.857, 8.974]], "Si": [[7.943, 8.878, 9.457], [4.26, 3.605, 1.515], [6.698, 1.144, 8.33], [0.706, 0.28, 5.49], [4.181, 9.264, 3.044], [6.479, 5.031, 7.673], [7.712, 2.672, 4.08], [9.191, 8.935, 1.972], [0.36, 6.335, 5.397], [0.568, 1.225, 0.948], [9.359, 3.745, 1.696]]}}, "structure_relaxed_by_dft": {"cubic_cell_side_angstrom": 10.208, "positions_angstrom": {"Al": [[2.588, 5.29, 10.008], [2.456, 7.91, 5.162], [6.369, 7.989, 1.694], [5.102, 2.02, 3.985], [4.33, 2.409, 7.261], [2.482, 1.574, 3.475], [1.231, 1.752, 8.109], [1.608, 4.232, 7.248], [5.549, 6.832, 9.157], [5.889, 5.288, 3.276], [0.858, 9.372, 8.694], [9.152, 3.836, 6.692], [4.371, 4.512, 5.77], [7.59, 10.163, 5.396], [6.819, 3.611, 10.177], [7.828, 7.599, 4.214], [2.546, 6.854, 7.776], [3.241, 7.839, 0.439], [5.182, 7.428, 5.746], [0.989, 6.395, 2.352]], "O": [[1.73, 1.268, 1.989], [3.057, 3.779, 0.453], [6.243, 5.121, 9.314], [7.25, 2.602, 8.813], [5.203, 5.753, 4.847], [3.795, 2.798, 2.903], [2.18, 8.301, 9.1], [3.177, 8.958, 1.809], [9.097, 6.702, 4.934], [1.169, 7.262, 6.5], [1.457, 6.572, 4.139], [5.065, 1.215, 8.201], [5.533, 2.864, 0.88], [0.076, 7.799, 1.96], [6.881, 6.725, 2.934], [6.991, 7.782, 8.851], [2.922, 5.112, 6.44], [4.017, 8.114, 4.22], [5.37, 3.922, 7.167], [8.806, 2.759, 2.93], [0.179, 3.051, 7.678], [5.123, 7.613, 0.517], [1.568, 5.405, 8.587], [1.062, 0.786, 9.608], [7.944, 8.466, 0.912], [1.061, 0.233, 7.174], [8.362, 2.957, 5.484], [10.123, 2.695, 0.713], [0.132, 4.883, 2.242], [9.338, 0.151, 5.364], [6.368, 3.586, 3.73], [6.796, 1.258, 4.253], [8.046, 4.295, 0.974], [2.262, 6.444, 1.101], [0.318, 4.824, 6.017], [8.384, 9.002, 3.355], [1.553, 9.321, 4.772], [3.965, 0.538, 3.758], [6.715, 8.434, 5.34], [7.207, 0.113, 9.501], [9.662, 0.139, 1.381], [1.406, 1.644, 4.868], [3.606, 7.746, 6.572], [4.301, 2.689, 5.448], [5.716, 9.28, 2.595], [4.738, 5.072, 2.038], [7.978, 4.94, 7.269], [3.764, 6.409, 9.138], [2.649, 2.715, 7.716], [7.204, 0.594, 6.935], [5.719, 6.429, 7.254], [9.449, 8.888, 8.948]], "Si": [[7.934, 8.883, 9.451], [4.259, 3.612, 1.508], [6.693, 1.143, 8.344], [0.714, 0.283, 5.47], [4.182, 9.252, 3.031], [6.469, 5.03, 7.681], [7.713, 2.667, 4.091], [9.194, 8.932, 1.974], [0.365, 6.335, 5.399], [0.559, 1.236, 0.944], [9.347, 3.738, 1.713]]}}, "run_times": ["a learned potential's quench at 7 K/ps in LAMMPS, 4 melts to a run, 4 runs (402 atoms): 3,605 to 5,080 s each on 4 vCPUs (AMD EPYC).", "a learned potential's quench of 6 small cells in LAMMPS (83 atoms): 325 s on 4 vCPUs (AMD EPYC).", "r²SCAN relaxation, 6 runs (78 to 83 atoms): 15 to 25 s each on 16 vCPUs (AMD EPYC).", "r²SCAN single point, 6 runs (78 to 83 atoms): 5 to 13 s each on 16 vCPUs (AMD EPYC, Intel Xeon).", "HSE06 single point, 6 runs (78 to 83 atoms): 17 to 30 s each on 16 vCPUs (AMD EPYC, Intel Xeon)."]}